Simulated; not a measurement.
{"material": "Fm-3m Pd(111) on R-3m GaGeTe(0001)", "family": "metals on semiconductors and insulators", "design": {"substrate": "GaGeTe", "film": "Pd", "fit": 1}, "method": "One abrupt interface between two stoichiometric slabs in vacuum, at 0 K, with the film strained to the substrate. Indices are on the axes of each space group's standard setting. Each crystal was relaxed beforehand in r²SCAN+rVV10 in VASP. The learned potential PET-MAD ranked its faces and endings, and with D3 chose the arrangement, and but for magnetic metals and some other magnets set the film's thinning and inner displacements and each slab's far face, which DFT holds as they are. r²SCAN+rVV10 in our DFT code (PAW, 480 eV, dipole correction) relaxed up to 6 Å on each side of the interface, and the same atoms of each slab alone, for up to three pairs of endings. The values are those of the pair with the highest work of separation less the cost of its two cuts, which is the potential's less what the bare slabs gain in DFT. Band edges are those of the unstrained bulk crystals in HSE06, plus any spin–orbit shift from r²SCAN in VASP, lined up by the atoms' potentials in each slab's middle, and followed to the interface along any field there.", "check_against_measurements": {"summary": "The barriers were compared with published measurements on 249 pairs, whatever face was measured and with a pair's two barriers related by its measured gap, and were 0.45 eV off for electrons and 0.53 for holes (root mean square), with the largest misses on wide gaps. Their differences between two substrates under one metal beat predicting none, though for electrons only narrowly without the gaps of over 5 eV, but those between two metals on one substrate didn't: they were 0.44 eV off against 0.38, though 70% of those measured at 0.2 eV or more had the right sign. The works were compared with those of 62 pairs, mostly from liquid drops on ceramics or glass and then raised by 28% (the median by which the solid metals' calculated surface energies exceed their liquids' measured surface tensions), and were 0.76 J/m² too high on average, most of all on nitrides, SiC and diamond, and their differences were worse than predicting none (1.04 against 0.54 J/m²). The dipole is unchecked. Where two metals' barriers were calculated to differ by 0.65 eV or more, the measured difference was typically a third of that, so a ranking of metals is the calculation's, and may not hold in real contacts. The 25 electron barriers that were calculated at 0.6 eV or less, with 1.5 eV or more for holes, were 0.5 eV too low on average. About a fifth of the library was added after this comparison: most of its magnets, ordered alloys and semimetals, every crystal of over 24 atoms, and those with Pr, Nd or a noble gas. Eleven electron barriers with those metals, seven of them Cr's, were then 0.77 eV off, or 0.43 without Cr on BN, which was 2.2 eV too low. Three more were stopped unfinished.", "properties": {"electron barrier": {"bar": "missed, with an error in a change of substrate of 0.63 eV, against a bar of 0.40 and 1.31 for predicting no change", "least_change_taken_as_resolved": "0.65 eV"}, "hole barrier": {"bar": "missed, with an error in a change of substrate of 0.80 eV, against a bar of 0.40 and 1.71 for predicting no change", "least_change_taken_as_resolved": "0.8 eV"}}, "failed": {"a barrier's change between two metals on one substrate": "an error of 0.44 eV, against a bar of 0.40 and 0.38 for predicting no change", "work of separation": "an error in a change of 1.04 J/m², against a bar of 0.45 and 0.54 for predicting no change"}}, "known_limit": "Against measurements of liquid metals on crystals with a gap, this method's works of separation did worse than predicting no change. They are those of ideal, clean faces, and can be many times the measured ones, above all on diamond, SiC and nitrides. Our DFT code often warns that a k-mesh, which is shifted off Γ, lacks the crystal's symmetry. For 107 bulk crystals with that warning, the HSE06 gaps were within 0.1 eV of VASP's. Its effect on the slabs is untested.", "warnings": ["Spin–orbit coupling may close or invert GaGeTe's gap, which these edges don't allow for, so they may be out by a few tenths of an eV.", "Nothing tests how far the two crystals would react in time, or whether this interface could be grown. Other faces, endings or oxygen contents can give very different values."], "substrate": {"formula": "GaGeTe", "space_group": "R-3m", "lattice_lengths_A": [4.054, 4.054, 35.182], "face": "(0001)", "cells_in_the_ending": 1, "outer_planes_before_relaxing": "Te, Ga at 1.3 Å", "on_the_relaxed_bare_face": "each element's outermost atom lies at a depth of 0.0 Å for Te, 1.3 Å for Ga and 3.7 Å for Ge", "hse06_gap_eV": 0.8, "r2scan_rvv10_gap_without_spin_orbit_coupling_eV": 0.51, "spin_orbit_coupling_included": true, "bare_ionisation_energy_eV": 4.62, "bare_electron_affinity_eV": 3.82}, "film": {"formula": "Pd", "space_group": "Fm-3m", "lattice_lengths_A": [3.897, 3.897, 3.897], "face": "(111)", "cells_in_the_ending": 1, "outer_planes_before_relaxing": "Pd, Pd at 2.3 Å", "note": "The lattice lengths are the unstrained crystal's, and the bare levels the strained film's.", "bare_work_function_eV": 5.38}, "fit": "9 cells of Pd(111) on 4 of GaGeTe(0001), with [01-1] along [1-210], in 56.9 Å² and 102 atoms; the film is strained by −1.9% and −1.9% in the plane and +2.1% along its normal", "values": {"electron_barrier_eV": 0.6, "hole_barrier_eV": 0.2, "work_of_separation_J_per_m2": 1.42, "shortest_distance_across_A": 2.54, "interface_dipole_eV": 0.96}, "standard_errors": {}, "definitions": {"electron_barrier_eV": "The substrate's conduction edge less the Fermi level.", "hole_barrier_eV": "The Fermi level less the substrate's valence edge.", "work_of_separation_J_per_m2": "The energy to part the interface into two relaxed slabs, with the film still strained.", "shortest_distance_across_A": "The shortest distance between an atom of the substrate and one of the film.", "interface_dipole_eV": "How far joining raises the film's levels against the substrate's, from where a common vacuum level puts them."}, "search": ["the learned potential PET-MAD, with D3's dispersion, relaxed 32 placings, and has a work of separation of 1.32 J/m² for this one", "GaGeTe ends, before relaxing and in one cell of its face, in Te, Ga at 1.3 Å"], "other_endings": [], "bonding": "shortest distance across 2.54 Å (Pd–Te, the film's atom first); contacts within 1.17 times their covalent radii and 0.7 Å of both atoms' shortest: Pd–Te 15.8 per nm² at 2.54–3.24 Å", "structure": {"cell_A": [[8.108, 0.0, 0.0], [-4.054, 7.022, 0.0], [0.0, 0.0, 48.0]], "symbols": "Te Ga Ge Ge Ga Te Te Ga Ge Ge Ga Te Te Ga Ge Ge Ga Te Te Ga Ge Ge Ga Te Te Ga Ge Ge Ga Te Te Ga Ge Ge Ga Te Te Ga Ge Ge Ga Te Te Ga Ge Ge Ga Te Pd Pd Pd Pd Pd Pd Pd Pd Pd Pd Pd Pd Pd Pd Pd Pd Pd Pd Pd Pd Pd Pd Pd Pd Pd Pd Pd Pd Pd Pd Pd Pd Pd Pd Pd Pd Pd Pd Pd Pd Pd Pd Pd Pd Pd Pd Pd Pd Pd Pd Pd Pd Pd Pd", "substrate_atoms": 48, "positions_from_the_learned_potential_A": [[0.01, 0.0, 7.13], [2.03, 1.17, 8.38], [2.03, 1.17, 10.81], [0.0, 2.34, 11.62], [-0.0, 2.34, 14.04], [2.03, 3.51, 15.3], [0.0, 2.34, 18.87], [-2.03, 3.51, 20.13], [2.03, 3.51, 22.55], [2.02, 1.18, 23.36], [2.02, 1.23, 25.79], [-0.01, 2.34, 27.13], [-2.02, 3.51, 7.13], [0.01, 4.68, 8.38], [0.0, 4.68, 10.81], [-2.03, 5.85, 11.62], [-2.03, 5.85, 14.04], [-0.0, 7.02, 15.3], [-2.03, 5.85, 18.87], [-4.05, 7.02, 20.13], [-0.0, 7.02, 22.55], [0.01, 4.68, 23.36], [0.05, 4.65, 25.79], [-2.03, 5.85, 26.94], [4.06, 0.0, 7.13], [6.09, 1.17, 8.38], [6.08, 1.17, 10.81], [4.05, 2.34, 11.62], [4.05, 2.34, 14.04], [6.08, 3.51, 15.3], [4.05, 2.34, 18.87], [2.03, 3.51, 20.13], [6.08, 3.51, 22.55], [6.08, 1.17, 23.39], [6.08, 1.17, 25.84], [4.05, 2.34, 27.13], [2.03, 3.51, 7.13], [4.06, 4.68, 8.38], [4.05, 4.68, 10.81], [2.03, 5.85, 11.62], [2.03, 5.85, 14.04], [4.05, 7.02, 15.3], [2.03, 5.85, 18.87], [-0.0, 7.02, 20.13], [4.05, 7.02, 22.55], [4.05, 4.68, 23.36], [4.0, 4.66, 25.79], [2.03, 5.86, 27.13], [7.43, 0.38, 40.87], [-0.68, 1.94, 38.57], [-0.68, 3.5, 36.3], [7.43, 0.38, 34.03], [-0.68, 1.94, 31.77], [6.08, 1.15, 29.49], [0.67, 2.72, 40.87], [0.68, 4.28, 38.57], [0.67, 5.84, 36.3], [0.67, 2.72, 34.03], [0.67, 4.28, 31.75], [-0.68, 3.5, 29.44], [2.03, 5.06, 40.87], [2.03, 6.62, 38.57], [6.08, 1.16, 36.3], [2.02, 5.06, 34.03], [2.02, 6.61, 31.77], [0.67, 5.84, 29.44], [2.03, 0.38, 40.87], [2.03, 1.94, 38.57], [2.02, 3.5, 36.3], [2.02, 0.38, 34.02], [2.02, 1.93, 31.75], [0.68, 1.15, 29.44], [3.38, 2.72, 40.87], [3.38, 4.28, 38.57], [3.37, 5.84, 36.3], [3.37, 2.72, 34.03], [3.37, 4.28, 31.75], [2.03, 3.5, 29.45], [4.73, 5.06, 40.87], [-3.38, 6.62, 38.57], [0.67, 1.16, 36.3], [4.72, 5.06, 34.02], [-3.39, 6.62, 31.73], [3.38, 5.84, 29.44], [4.73, 0.38, 40.87], [4.73, 1.94, 38.57], [4.73, 3.5, 36.3], [4.72, 0.38, 34.03], [4.72, 1.94, 31.77], [3.38, 1.15, 29.44], [6.08, 2.72, 40.87], [-2.03, 4.28, 38.57], [-2.03, 5.84, 36.3], [6.08, 2.72, 34.03], [-2.03, 4.27, 31.73], [4.74, 3.5, 29.44], [-0.68, 5.06, 40.87], [-0.68, 6.62, 38.57], [3.37, 1.16, 36.3], [-0.68, 5.06, 34.02], [-0.68, 6.62, 31.73], [-2.03, 5.84, 29.47]], "relaxed_positions_A": [[0.01, 0.0, 7.13], [2.03, 1.17, 8.38], [2.03, 1.17, 10.81], [0.0, 2.34, 11.62], [0.0, 2.34, 14.04], [2.03, 3.51, 15.3], [0.0, 2.34, 18.87], [-2.03, 3.51, 20.13], [2.03, 3.51, 22.55], [2.02, 1.18, 23.34], [2.03, 1.21, 25.78], [0.01, 2.34, 27.15], [-2.02, 3.51, 7.13], [0.01, 4.68, 8.38], [0.0, 4.68, 10.81], [-2.03, 5.85, 11.62], [-2.03, 5.85, 14.04], [0.0, 7.02, 15.3], [-2.03, 5.85, 18.87], [-4.05, 7.02, 20.13], [0.0, 7.02, 22.55], [0.0, 4.68, 23.34], [0.05, 4.65, 25.78], [-2.02, 5.84, 26.97], [4.06, 0.0, 7.13], [6.09, 1.17, 8.38], [6.08, 1.17, 10.81], [4.05, 2.34, 11.62], [4.05, 2.34, 14.04], [6.08, 3.51, 15.3], [4.05, 2.34, 18.87], [2.03, 3.51, 20.13], [6.08, 3.51, 22.55], [6.08, 1.17, 23.38], [6.07, 1.17, 25.84], [4.04, 2.34, 27.16], [2.03, 3.51, 7.13], [4.06, 4.68, 8.38], [4.05, 4.68, 10.81], [2.03, 5.85, 11.62], [2.03, 5.85, 14.04], [4.05, 7.02, 15.3], [2.03, 5.85, 18.87], [0.0, 7.02, 20.13], [4.05, 7.02, 22.55], [4.05, 4.68, 23.34], [4.01, 4.66, 25.78], [2.03, 5.84, 27.15], [7.39, 0.4, 40.92], [-0.71, 1.96, 38.62], [-0.72, 3.52, 36.35], [7.43, 0.37, 34.08], [-0.68, 1.94, 31.8], [6.07, 1.16, 29.51], [0.64, 2.74, 40.92], [0.64, 4.3, 38.62], [0.64, 5.86, 36.35], [0.68, 2.72, 34.06], [0.67, 4.28, 31.76], [-0.69, 3.5, 29.45], [1.99, 5.08, 40.92], [1.99, 6.64, 38.62], [6.04, 1.18, 36.35], [2.03, 5.05, 34.06], [2.02, 6.62, 31.8], [0.67, 5.85, 29.45], [1.99, 0.4, 40.92], [1.99, 1.96, 38.62], [1.99, 3.52, 36.35], [2.03, 0.37, 34.05], [2.02, 1.95, 31.77], [0.66, 1.16, 29.46], [3.34, 2.74, 40.92], [3.34, 4.3, 38.62], [3.34, 5.86, 36.35], [3.38, 2.72, 34.07], [3.37, 4.27, 31.77], [2.01, 3.51, 29.4], [4.69, 5.08, 40.92], [-3.41, 6.64, 38.62], [0.64, 1.18, 36.35], [4.73, 5.06, 34.05], [-3.39, 6.62, 31.76], [3.37, 5.85, 29.46], [4.69, 0.4, 40.92], [4.69, 1.96, 38.62], [4.69, 3.52, 36.35], [4.73, 0.37, 34.08], [4.73, 1.94, 31.81], [3.37, 1.16, 29.47], [6.04, 2.74, 40.92], [-2.06, 4.3, 38.62], [-2.07, 5.86, 36.35], [6.09, 2.72, 34.07], [-2.04, 4.27, 31.77], [4.73, 3.5, 29.47], [-0.71, 5.08, 40.92], [-0.71, 6.64, 38.62], [3.34, 1.18, 36.35], [-0.67, 5.06, 34.05], [-0.68, 6.63, 31.76], [-2.03, 5.84, 29.5]], "largest_force_eV_per_A": 0.013}, "run_times": ["structure search with the learned potential PET-MAD and D3 (102 atoms): 124 s on 16 vCPUs (Intel Xeon).", "r²SCAN+rVV10 potentials and edges of a bulk crystal in our DFT code (6 atoms): 5 s on 16 vCPUs (AMD EPYC).", "HSE06 band edges of a bulk crystal in our DFT code (6 atoms): 15 s on 16 vCPUs (AMD EPYC).", "r²SCAN+rVV10 relaxation of a slab in our DFT code, 3 runs (48 to 102 atoms): 45 to 385 s each on 16 vCPUs (AMD EPYC, Intel Xeon).", "r²SCAN+rVV10 single point of a slab in our DFT code (102 atoms): 263 s on 60 vCPUs (Intel Xeon).", "r²SCAN+rVV10 single point of a slab in our DFT code, 2 runs (48 to 54 atoms): 111 to 153 s each on 16 vCPUs (Intel Xeon)."]}